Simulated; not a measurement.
{"series": "Wet etching by F⁻ with NH₄⁺, with 3 further water molecules: Ge–H, with H or GeH₃ on the centre", "what_changes": "the number of GeH₃ groups on the centre", "about": "These values are gathered from the members' own records, and the series may have further members that aren't given here. A pair of members is compared in the methods that have both. The methods disagree on it if two put it in opposite orders, each by more than any stated margin, and it's otherwise too close to tell if one is within that margin. Signs are counted likewise. A percentage is null where the mean size is within the margin. Agreement between methods doesn't show that they're right.", "quantities": [{"quantity": "the free-energy barrier at 25 °C, in kJ/mol, as the largest rise from the separate reactants, their complex or an intermediate", "methods_and_checks": ["Each cluster is a free molecule, whose name gives the bond that breaks after a dash, or as atoms 1 and 2 of its SMILES, and one step's rate isn't a film's etch rate. The functionals' values are def2-TZVPD single points by PySCF 2.15.1, in SMD water unless another continuum is named, on B3LYP-D4's structures, which a learned potential proposed, and with B3LYP-D4's vibrations. Any CCSD(T) is Psi4 1.11's DLPNO, with MP2's correction to the basis limit and ωB97M-V's solvation. The separate reactants are the cluster alone, and the etchant with its waters, each at 1 mol/L but for water, which is pure. Every method's barrier is along the path whose top is the lowest found by ωB97M-V, though it may start from a minimum beside that path, and every method's highest free energy is on that same path, which needn't be the lowest by the other methods. These calculations missed their check against measurements. ωB97M-V's barriers are 13 kJ/mol (17%) off on average for molecules in water, and order 49 of 53 clearly different pairs rightly, but its differences are about as far off as the measured ones are large. Against films' etch rates it's 27 kJ/mol (30%) off for Si, Ge and their compounds, and 44 (54%) too low for metals' oxides. It orders only 24 of 35 clear pairs of films rightly, and wrongly makes nitride faster than silica in dilute HF, and Ge slower than Si in H₂O₂.", "The etchant's parts start together, and the cost of bringing them together from a dilute bath is left out."], "members": [{"member": "GeH₃–H", "note": "Direct. Its zero leaves out the coming together of F⁻ and NH₄⁺ from a dilute bath, whose free energy is −6 kJ/mol by ωB97M-V at 1 mol/L, from three waters round each.", "ωB97M-V": 160.6, "PBE0-D3(BJ)": 150.3, "r²SCAN-D4": 144.9, "LC-ωPBE-D3(BJ)": 168.2, "CCSD(T)": 176.3, "ωB97M-V in C-PCM": 154.6}, {"member": "GeH₂(GeH₃)–H", "note": "Direct. Its zero leaves out the coming together of F⁻ and NH₄⁺ from a dilute bath, whose free energy is −6 kJ/mol by ωB97M-V at 1 mol/L, from three waters round each.", "ωB97M-V": 158.4, "PBE0-D3(BJ)": 150.7, "r²SCAN-D4": 142.5, "LC-ωPBE-D3(BJ)": 166.3, "ωB97M-V in C-PCM": 159.2}, {"member": "GeH(GeH₃)₂–H", "note": "Direct. Its zero leaves out the coming together of F⁻ and NH₄⁺ from a dilute bath, whose free energy is −6 kJ/mol by ωB97M-V at 1 mol/L, from three waters round each.", "ωB97M-V": 161.1, "PBE0-D3(BJ)": 151.0, "r²SCAN-D4": 146.1, "LC-ωPBE-D3(BJ)": 165.2, "ωB97M-V in C-PCM": 169.0}, {"member": "Ge(GeH₃)₃–H", "note": "Direct. Its zero leaves out the coming together of F⁻ and NH₄⁺ from a dilute bath, whose free energy is −6 kJ/mol by ωB97M-V at 1 mol/L, from three waters round each.", "ωB97M-V": 162.0, "PBE0-D3(BJ)": 154.1, "r²SCAN-D4": 144.7, "LC-ωPBE-D3(BJ)": 169.6, "ωB97M-V in C-PCM": 164.2}], "agreement": {"margin": 4.0, "all methods": {"on_each_member's_sign": {"agree": 4, "disagree": 0}, "on_each_pair's_order": {"agree": 0, "disagree": 1, "too_close_to_tell": 5}}, "PBE0-D3(BJ) against ωB97M-V": {"on_each_member's_sign": {"agree": 4, "disagree": 0}, "on_each_pair's_order": {"agree": 0, "disagree": 0, "too_close_to_tell": 6}, "mean_difference": -9.0, "mean_absolute_difference_as_percent_of_the_mean_size": 5.6, "mean_absolute_difference_in_changes_between_members_as_percent_of_their_mean_size": null}, "r²SCAN-D4 against ωB97M-V": {"on_each_member's_sign": {"agree": 4, "disagree": 0}, "on_each_pair's_order": {"agree": 0, "disagree": 0, "too_close_to_tell": 6}, "mean_difference": -16.0, "mean_absolute_difference_as_percent_of_the_mean_size": 10.0, "mean_absolute_difference_in_changes_between_members_as_percent_of_their_mean_size": null}, "LC-ωPBE-D3(BJ) against ωB97M-V": {"on_each_member's_sign": {"agree": 4, "disagree": 0}, "on_each_pair's_order": {"agree": 0, "disagree": 0, "too_close_to_tell": 6}, "mean_difference": 6.8, "mean_absolute_difference_as_percent_of_the_mean_size": 4.2, "mean_absolute_difference_in_changes_between_members_as_percent_of_their_mean_size": null}, "ωB97M-V in C-PCM against ωB97M-V": {"on_each_member's_sign": {"agree": 4, "disagree": 0}, "on_each_pair's_order": {"agree": 0, "disagree": 0, "too_close_to_tell": 6}, "mean_difference": 1.22, "mean_absolute_difference_as_percent_of_the_mean_size": 2.6, "mean_absolute_difference_in_changes_between_members_as_percent_of_their_mean_size": null}}}, {"quantity": "the path's highest free energy above the separate reactants at 25 °C, in kJ/mol", "methods_and_checks": ["Each cluster is a free molecule, whose name gives the bond that breaks after a dash, or as atoms 1 and 2 of its SMILES, and one step's rate isn't a film's etch rate. The functionals' values are def2-TZVPD single points by PySCF 2.15.1, in SMD water unless another continuum is named, on B3LYP-D4's structures, which a learned potential proposed, and with B3LYP-D4's vibrations. Any CCSD(T) is Psi4 1.11's DLPNO, with MP2's correction to the basis limit and ωB97M-V's solvation. The separate reactants are the cluster alone, and the etchant with its waters, each at 1 mol/L but for water, which is pure. Every method's barrier is along the path whose top is the lowest found by ωB97M-V, though it may start from a minimum beside that path, and every method's highest free energy is on that same path, which needn't be the lowest by the other methods. These calculations missed their check against measurements. ωB97M-V's barriers are 13 kJ/mol (17%) off on average for molecules in water, and order 49 of 53 clearly different pairs rightly, but its differences are about as far off as the measured ones are large. Against films' etch rates it's 27 kJ/mol (30%) off for Si, Ge and their compounds, and 44 (54%) too low for metals' oxides. It orders only 24 of 35 clear pairs of films rightly, and wrongly makes nitride faster than silica in dilute HF, and Ge slower than Si in H₂O₂.", "The etchant's parts start together, and the cost of bringing them together from a dilute bath is left out."], "members": [{"member": "GeH₃–H", "ωB97M-V": 160.6, "PBE0-D3(BJ)": 150.3, "r²SCAN-D4": 144.9, "LC-ωPBE-D3(BJ)": 168.2, "CCSD(T)": 176.3, "ωB97M-V in C-PCM": 154.6}, {"member": "GeH₂(GeH₃)–H", "ωB97M-V": 158.4, "PBE0-D3(BJ)": 150.7, "r²SCAN-D4": 142.5, "LC-ωPBE-D3(BJ)": 166.3, "ωB97M-V in C-PCM": 159.2}, {"member": "GeH(GeH₃)₂–H", "ωB97M-V": 161.1, "PBE0-D3(BJ)": 151.0, "r²SCAN-D4": 146.1, "LC-ωPBE-D3(BJ)": 165.2, "ωB97M-V in C-PCM": 169.0}, {"member": "Ge(GeH₃)₃–H", "ωB97M-V": 162.0, "PBE0-D3(BJ)": 154.1, "r²SCAN-D4": 144.7, "LC-ωPBE-D3(BJ)": 169.6, "ωB97M-V in C-PCM": 164.2}], "agreement": {"margin": 4.0, "all methods": {"on_each_member's_sign": {"agree": 4, "disagree": 0}, "on_each_pair's_order": {"agree": 0, "disagree": 1, "too_close_to_tell": 5}}, "PBE0-D3(BJ) against ωB97M-V": {"on_each_member's_sign": {"agree": 4, "disagree": 0}, "on_each_pair's_order": {"agree": 0, "disagree": 0, "too_close_to_tell": 6}, "mean_difference": -9.0, "mean_absolute_difference_as_percent_of_the_mean_size": 5.6, "mean_absolute_difference_in_changes_between_members_as_percent_of_their_mean_size": null}, "r²SCAN-D4 against ωB97M-V": {"on_each_member's_sign": {"agree": 4, "disagree": 0}, "on_each_pair's_order": {"agree": 0, "disagree": 0, "too_close_to_tell": 6}, "mean_difference": -16.0, "mean_absolute_difference_as_percent_of_the_mean_size": 10.0, "mean_absolute_difference_in_changes_between_members_as_percent_of_their_mean_size": null}, "LC-ωPBE-D3(BJ) against ωB97M-V": {"on_each_member's_sign": {"agree": 4, "disagree": 0}, "on_each_pair's_order": {"agree": 0, "disagree": 0, "too_close_to_tell": 6}, "mean_difference": 6.8, "mean_absolute_difference_as_percent_of_the_mean_size": 4.2, "mean_absolute_difference_in_changes_between_members_as_percent_of_their_mean_size": null}, "ωB97M-V in C-PCM against ωB97M-V": {"on_each_member's_sign": {"agree": 4, "disagree": 0}, "on_each_pair's_order": {"agree": 0, "disagree": 0, "too_close_to_tell": 6}, "mean_difference": 1.22, "mean_absolute_difference_as_percent_of_the_mean_size": 2.6, "mean_absolute_difference_in_changes_between_members_as_percent_of_their_mean_size": null}}}]}